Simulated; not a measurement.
{"property": "ideal shear strength", "host": "WC", "host_structure": "WC-type", "load": "shear on (1 1 -2 2) along [1 1 -2 -3]", "series": ["Ideal strengths of WC-type WC", "The ideal strength of WC-type crystals in shear on (1 1 -2 2) along [1 1 -2 -3]"], "definition": "The crystal's (1 1 -2 2) planes, whose normal is z, are sheared evenly towards [1 1 -2 -3], which is x, with its atoms and the other five stresses relaxed. The ideal strength is the first peak of the true stress against the engineering strain, along a path that keeps the cell's periodicity and the symmetry that the load leaves. It is an upper bound for a crystal with no defects, and real ones usually fail far below it.", "method": "r²SCAN, PBEsol and RPBE each relaxed the crystal and followed its own path, in VASP 6.6.1 (a patched build), in a cell of 2 atoms with 9,261 k-points and Methfessel–Paxton smearing of 0.2 eV. All values are from plane waves to 600 eV and the PAW datasets W_sv_GW and C_GW_new. Stresses were corrected for the basis's Pulay stress. An optimiser of ours relaxed whatever the load's symmetry leaves free, until what was left should change the stress by about 1% or 0.02 GPa, though a point, even the peak, can be some 6% high where the crystal is about to give way. The highest point was then nudged, within that symmetry, and relaxed again more tightly. A fall of under 2% or 0.12 GPa isn't counted as a peak. The peak is the highest calculated point, so its strain can be off by half a step, and its stress can be about 2% low. The runs had no spin, and at the highest stress a start from parallel moments found no lower state. r²SCAN's path was tested near its highest stress, and further back if it was unstable there. The test took the phonons by finite displacements (Phonopy), at the 8 wavevectors of a supercell of 16 atoms with 432 k-points, and long waves in every direction from the elastic constants under that stress. It misses instabilities at other wavevectors, and any that has healed by that strain. Wavevectors are in the conventional cell's reciprocal vectors. There is no spin–orbit coupling, zero-point motion or temperature.", "known_errors": "On the cases calculated so far, the main method missed its check against published measurements, most of them taken from abstracts or at second hand: a crystal's lowest limit in shear differed from the stress at an indenter's first pop-in by 38% (1.9 GPa) at the median of 22 crystals, and was the higher in 12, and the order was right in 83% of the pairs whose measurements differ by over 30%. In a sample of cases, a finer k-mesh with less smearing moved most peaks by under 1%, but several metals' by up to 7%. Where a curve pauses, the mesh can also decide whether that pause counts as the first peak, and so change the value severalfold. Single points in a second code, our DFT code, on the same structures gave most peak stresses within 2%, and all over 1 GPa within 6%. A metal's first slope is less certain than its peak. ", "peak_stress_GPa": {"r2SCAN": 58.8, "PBEsol": 58.0, "RPBE": 53.5}, "agreement": "The methods span 5.3 GPa, or 9% of their mean size.", "strain_at_the_peak_percent": {"r2SCAN": 28.0, "PBEsol": 28.0, "RPBE": 28.0}, "how_the_path_ends": {"r2SCAN, PBEsol and RPBE": "The stress passes through a smooth peak."}, "earlier_instability": "In r²SCAN no tested phonon or long wave is clearly unstable at a strain of 24.5%, where the stress is 97% of its highest.", "peak_stress_over_modulus_under_this_load_r2SCAN": 0.177, "unstrained_crystal": {"space_group": "P-6m2 (187)", "conventional_cell_to_which_the_indices_refer": {"r2SCAN": {"a_ang": 2.912, "c_ang": 2.836, "gamma": 120.0}, "PBEsol": {"a_ang": 2.899, "c_ang": 2.828, "gamma": 120.0}, "RPBE": {"a_ang": 2.933, "c_ang": 2.857, "gamma": 120.0}}, "modulus_under_this_load_from_the_elastic_constants_r2SCAN_GPa": 332, "the_same_from_a_parabola_through_the_path's_first_three_points_r2SCAN_GPa": 330, "structure_r2SCAN": {"cell_ang": [[1.043, -2.522, 1.016], [1.043, 2.522, 1.016], [-1.978, 0.0, 2.031]], "atoms_ang": ["W 0.000 0.000 0.000", "C 0.054 0.841 2.031"]}}, "path_r2SCAN": {"columns": ["strain_percent", "stress_GPa", "energy_meV_per_atom", "volume_change_percent", "strain_along_z_percent", "the_W–C_bond_that_stretches_most_ang"], "rows": ["0.0 | 0.0 | 0.0 | 0.0 | 0.0 | 2.199", "1.4 | 4.57 | 2.1 | 0.1 | 0.1 | 2.201", "3.5 | 11.2 | 12.9 | 0.3 | 0.4 | 2.205", "7.0 | 21.7 | 50.3 | 0.7 | 0.9 | 2.215", "10.5 | 31.2 | 110.1 | 1.2 | 1.6 | 2.23", "14.0 | 39.9 | 190.1 | 1.7 | 2.4 | 2.251", "17.5 | 47.2 | 287.6 | 2.4 | 3.4 | 2.278", "21.0 | 53.0 | 399.1 | 3.1 | 4.7 | 2.311", "24.5 | 57.3 | 522.6 | 3.9 | 6.3 | 2.352", "28.0 | 58.8 | 653.8 | 5.0 | 8.4 | 2.406", "29.8 | 58.7 | 719.9 | 5.5 | 9.6 | 2.435", "31.5 | 56.6 | 789.0 | 6.4 | 11.4 | 2.479"]}, "tests_of_stability_r2SCAN": {"columns": ["strain_percent", "lowest_phonon", "stiffness_of_the_softest_long_wave_GPa"], "rows": ["24.5 | 3.32 THz at q = (0, 0.5, 0.5) | 72.1"]}, "path_PBEsol_strain_percent_and_stress_GPa": "0.0 -0.01; 1.4 4.44; 3.5 11.0; 7.0 21.2; 10.5 30.5; 14.0 38.8; 17.5 46.0; 21.0 51.8; 24.5 55.9; 28.0 58.0; 31.5 57.5; 35.0 49.4", "path_RPBE_strain_percent_and_stress_GPa": "0.0 0.0; 1.4 4.2; 3.5 10.3; 7.0 19.9; 10.5 28.7; 14.0 36.4; 17.5 43.1; 21.0 48.4; 24.5 52.1; 28.0 53.5; 31.5 51.7", "at_the_highest_stress_r2SCAN": {"space_group": "C2 (5)", "stresses_xx_yy_zz_yz_xz_xy_GPa_tension_positive": [-0.03, 0.0, 0.02, 0.0, 58.8, 0.0], "bonds_in_the_cell_with_their_lengths_unstrained_and_here_ang": ["2 W–C: 2.20 to 2.41", "2 W–C: 2.20 to 2.19", "2 W–C: 2.20 to 2.13"], "structure": {"cell_ang": [[1.342, -2.41, 1.101], [1.342, 2.41, 1.101], [-1.436, 0.0, 2.203]], "atoms_ang": ["W 0.000 0.032 0.000", "C 0.623 0.771 2.203"]}}, "run_times": ["r²SCAN relaxation of the crystal, in VASP (2 atoms): 256 s on 16 vCPUs (AMD EPYC).", "r²SCAN relaxations along the path, in VASP, 2 runs (2 atoms): 848 to 1,208 s each on 16 vCPUs (AMD EPYC).", "r²SCAN single point at the peak, and a trial of moments, in VASP (2 atoms): 671 s on 16 vCPUs (AMD EPYC).", "r²SCAN phonons and stiffness of the unstrained crystal, in VASP (32 atoms): 1,684 s on 32 vCPUs (Intel Xeon).", "r²SCAN phonons and stiffness of the strained crystal, in VASP (16 atoms): 3,049 s on 32 vCPUs (AMD EPYC).", "PBEsol relaxation of the crystal, in VASP (2 atoms): 64 s on 16 vCPUs (AMD EPYC).", "PBEsol relaxations along the path, in VASP, 2 runs (2 atoms): 196 to 1,281 s each on 16 vCPUs (AMD EPYC).", "RPBE relaxation of the crystal, in VASP (2 atoms): 47 s on 16 vCPUs (AMD EPYC).", "RPBE relaxations along the path, in VASP (2 atoms): 873 s on 16 vCPUs (AMD EPYC)."]}